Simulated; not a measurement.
{"material": "Pnma Ca₂SiO₄(100) on Fm-3m GeTe(110)", "family": "junctions of semiconductors and insulators", "design": {"substrate": "GeTe Fm-3m", "film": "Ca2SiO4", "fit": 1}, "method": "One abrupt interface between two stoichiometric slabs in vacuum, at 0 K, with the film strained to the substrate. Indices are on the axes of each space group's standard setting. Each crystal was relaxed beforehand in r²SCAN+rVV10 in VASP. The learned potential PET-MAD ranked its faces and endings, and with D3 chose the arrangement, and but for magnetic metals and some other magnets set the film's thinning and inner displacements and each slab's far face, which DFT holds as they are. r²SCAN+rVV10 in our DFT code (PAW, 480 eV, dipole correction) relaxed up to 6 Å on each side of the interface, and the same atoms of each slab alone, for up to three pairs of endings. The values are those of the pair with the highest work of separation less the cost of its two cuts, which is the potential's less what the bare slabs gain in DFT. Band edges are those of the unstrained bulk crystals in HSE06, plus any spin–orbit shift from r²SCAN in VASP, lined up by the atoms' potentials in each slab's middle, and followed to the interface along any field there.", "check_against_measurements": {"summary": "The valence offsets were compared with published measurements on 103 pairs, whatever face was measured, and the conduction offsets on 40, many of them derived from measured gaps. They were 0.91 and 0.93 eV off (root mean square). Half of the valence offsets were within 0.38 eV, but 19 missed by over 1 eV, and the worst by 3.9 eV. Sorted afterwards, those with a face that is said to be made neutral by a partly filled plane, or with a warning of a field, did no better than predicting no change, and those with a gap of over 6 eV were about 1.2 eV off. The work and the dipole are unchecked. About a fifth of the library was added after this comparison: most of its magnets, ordered alloys and semimetals, every crystal of over 24 atoms, and those with Pr, Nd or a noble gas.", "properties": {"valence offset": {"bar": "missed, with a mean error in a change of 0.92 eV, against a bar of 0.35 and 1.76 for predicting no change", "least_change_taken_as_resolved": "0.95 eV"}, "conduction offset": {"bar": "missed, with a mean error in a change of 0.70 eV, against a bar of 0.35 and 1.42 for predicting no change", "least_change_taken_as_resolved": "0.95 eV"}}}, "known_limit": "Our DFT code often warns that a k-mesh, which is shifted off Γ, lacks the crystal's symmetry. For 107 bulk crystals with that warning, the HSE06 gaps were within 0.1 eV of VASP's. Its effect on the slabs is untested.", "warnings": ["Spin–orbit coupling may close or invert GeTe's gap, which these edges don't allow for, so they may be out by a few tenths of an eV.", "Only those faces of Ca₂SiO₄ that have small cells were tried, so it may have one of lower energy.", "Nothing tests how far the two crystals would react in time, or whether this interface could be grown. Other faces, endings or oxygen contents can give very different values."], "caution": "Some of these results are doubtful; see the notes after them.", "substrate": {"formula": "GeTe", "space_group": "Fm-3m", "lattice_lengths_A": [5.945, 5.945, 5.945], "face": "(110)", "cells_in_the_ending": 1, "outer_planes_before_relaxing": "GeTe, GeTe at 2.1 Å", "on_the_relaxed_bare_face": "each element's outermost atom lies at a depth of 0.0 Å for Te and 0.3 Å for Ge", "hse06_gap_eV": 0.28, "r2scan_rvv10_gap_without_spin_orbit_coupling_eV": 0.12, "spin_orbit_coupling_included": true, "bare_ionisation_energy_eV": 4.58, "bare_electron_affinity_eV": 4.3}, "film": {"formula": "Ca2SiO4", "space_group": "Pnma", "lattice_lengths_A": [11.174, 6.745, 5.072], "face": "(100)", "cells_in_the_ending": 1, "outer_planes_before_relaxing": "Ca, O₂ at 0.6 Å, SiO at 1.4 Å, O at 2.0 Å", "on_the_relaxed_bare_face": "each element's outermost atom lies at a depth of 0.0 Å for Ca, 0.3 Å for O and 1.0 Å for Si", "note": "The lattice lengths are the unstrained crystal's, and the bare levels the strained film's.", "hse06_gap_eV": 5.93, "r2scan_rvv10_gap_without_spin_orbit_coupling_eV": 4.7, "spin_orbit_coupling_included": false, "bare_ionisation_energy_eV": 5.51, "bare_electron_affinity_eV": -0.42}, "fit": "3 cells of Ca₂SiO₄(100) on 4 of GeTe(110), with [01-1] along [1-10], in 100.0 Å² and 256 atoms; the film is strained by +1.8% and −4.3% in the plane and +1.4% along its normal", "values": {"valence_offset_eV": -3.57, "conduction_offset_eV": 2.08, "work_of_separation_J_per_m2": 0.69, "shortest_distance_across_A": 1.96, "interface_dipole_eV": -2.65, "alignment": "straddling (type I), with the lower conduction edge in GeTe and the higher valence edge in GeTe"}, "standard_errors": {}, "definitions": {"valence_offset_eV": "The film's valence edge less the substrate's.", "conduction_offset_eV": "The film's conduction edge less the substrate's.", "work_of_separation_J_per_m2": "The energy to part the interface into two relaxed slabs, with the film still strained.", "shortest_distance_across_A": "The shortest distance between an atom of the substrate and one of the film.", "interface_dipole_eV": "How far joining raises the film's levels against the substrate's, from where a common vacuum level puts them."}, "search": ["the learned potential PET-MAD, with D3's dispersion, relaxed 32 placings, and has a work of separation of 0.74 J/m² for this one", "GeTe ends, before relaxing and in one cell of its face, in GeTe, GeTe at 2.1 Å", "Ca₂SiO₄ ends, before relaxing and in one cell of its face, in Ca, O₂ at 0.6 Å, SiO at 1.4 Å, O at 2.0 Å"], "other_endings": [], "bonding": "shortest distance across 1.96 Å (O–Ge, the film's atom first); contacts within 1.17 times their covalent radii and 0.7 Å of both atoms' shortest: O–Ge 2.0 per nm² at 1.96–2.02 Å, Ca–Te 3.0 per nm² at 3.09–3.50 Å, Ca–Ge 2.0 per nm² at 3.15–3.16 Å", "structure": {"cell_A": [[8.407, 0.0, 0.0], [0.0, 11.889, 0.0], [0.0, 0.0, 60.48]], "symbols": "Ge Te Ge Te Ge Te Ge Te Ge Te Ge Te Ge Te Ge Te Ge Te Ge Te Ge Te Ge Te Ge Te Ge Te Ge Te Ge Te Ge Te Ge Te Ge Te Ge Te Ge Te Ge Te Ge Te Ge Te Ge Te Ge Te Ge Te Ge Te Ge Te Ge Te Ge Te Ge Te Ge Te Ge Te Ge Te Ge Te Ge Te Ge Te Ge Te Ge Te Ge Te Ge Te Ge Te Ge Te Ca O O Si O O Ca Ca O O Si O O Ca Ca O O Si O O Ca Ca O O Si O O Ca Ca O O Si O O Ca Ca O O Si O O Ca Ca O O Si O O Ca Ca O O Si O O Ca Ca O O Si O O Ca Ca O O Si O O Ca Ca O O Si O O Ca Ca O O Si O O Ca Ca O O Si O O Ca Ca O O Si O O Ca Ca O O Si O O Ca Ca O O Si O O Ca Ca O O Si O O Ca Ca O O Si O O Ca Ca O O Si O O Ca Ca O O Si O O Ca Ca O O Si O O Ca Ca O O Si O O Ca Ca O O Si O O Ca Ca O O Si O O Ca", "substrate_atoms": 88, "positions_from_the_learned_potential_A": [[0.0, 0.17, 8.07], [0.0, 2.89, 7.77], [2.11, 3.04, 9.66], [2.1, 11.82, 9.9], [0.0, 0.19, 12.19], [8.41, 2.92, 12.1], [2.1, 2.97, 14.14], [2.1, 0.0, 14.14], [0.0, 0.0, 16.24], [0.0, 2.97, 16.24], [2.1, 2.97, 18.34], [2.1, 0.0, 18.34], [0.0, 0.0, 20.45], [0.0, 2.97, 20.45], [2.1, 2.97, 22.55], [2.1, 0.0, 22.55], [0.01, 0.17, 24.49], [0.02, 2.92, 24.56], [2.23, 3.11, 27.1], [2.11, 11.82, 26.87], [8.4, 0.17, 28.72], [8.38, 2.87, 28.81], [0.0, 6.12, 8.07], [0.0, 8.83, 7.77], [2.11, 8.98, 9.66], [2.1, 5.88, 9.9], [0.0, 6.14, 12.19], [8.41, 8.86, 12.1], [2.1, 8.92, 14.14], [2.1, 5.94, 14.14], [0.0, 5.94, 16.24], [0.0, 8.92, 16.24], [2.1, 8.92, 18.34], [2.1, 5.94, 18.34], [0.0, 5.94, 20.45], [0.0, 8.92, 20.45], [2.1, 8.92, 22.55], [2.1, 5.94, 22.55], [8.4, 6.05, 24.75], [8.37, 8.84, 24.62], [2.12, 8.94, 26.89], [2.05, 5.92, 26.8], [0.0, 6.13, 28.52], [8.35, 8.79, 28.74], [4.21, 0.17, 8.07], [4.21, 2.89, 7.77], [6.31, 3.04, 9.66], [6.31, 11.82, 9.9], [4.21, 0.19, 12.19], [4.2, 2.92, 12.1], [6.31, 2.97, 14.14], [6.31, 0.0, 14.14], [4.2, 0.0, 16.24], [4.2, 2.97, 16.24], [6.31, 2.97, 18.34], [6.31, 0.0, 18.34], [4.2, 0.0, 20.45], [4.2, 2.97, 20.45], [6.31, 2.97, 22.55], [6.31, 0.0, 22.55], [4.2, 0.2, 24.52], [4.2, 2.93, 24.57], [6.33, 3.11, 26.92], [6.28, 11.82, 26.89], [4.19, 11.61, 28.69], [4.4, 3.33, 28.91], [4.21, 6.12, 8.07], [4.21, 8.83, 7.77], [6.31, 8.98, 9.66], [6.31, 5.88, 9.9], [4.21, 6.14, 12.19], [4.2, 8.86, 12.1], [6.31, 8.92, 14.14], [6.31, 5.94, 14.14], [4.2, 5.94, 16.24], [4.2, 8.92, 16.24], [6.31, 8.92, 18.34], [6.31, 5.94, 18.34], [4.2, 5.94, 20.45], [4.2, 8.92, 20.45], [6.31, 8.92, 22.55], [6.31, 5.94, 22.55], [4.22, 6.12, 24.46], [4.2, 8.87, 24.61], [6.23, 8.95, 26.81], [6.36, 5.92, 26.73], [3.1, 5.71, 30.72], [4.14, 8.89, 28.85], [0.17, 1.4, 52.71], [4.23, 3.61, 52.37], [6.51, 2.0, 52.37], [5.7, 3.27, 51.7], [6.62, 4.57, 51.52], [0.9, 2.43, 50.99], [5.84, 0.61, 50.56], [3.14, 2.52, 50.56], [5.33, 2.75, 50.15], [7.99, 0.57, 49.59], [0.51, 1.88, 49.46], [1.94, 1.63, 48.72], [8.2, 3.14, 48.72], [5.95, 3.63, 48.14], [7.37, 11.56, 47.43], [4.01, 3.16, 46.8], [6.17, 1.65, 46.79], [4.72, 1.89, 46.05], [6.59, 4.54, 46.01], [1.16, 2.8, 45.39], [7.32, 2.6, 44.95], [4.52, 4.58, 44.95], [5.08, 2.39, 44.51], [8.06, 0.65, 43.89], [1.52, 3.3, 43.85], [2.23, 2.03, 43.1], [0.08, 3.54, 43.1], [7.28, 5.51, 42.47], [0.28, 1.55, 41.77], [4.28, 3.54, 41.13], [6.43, 2.03, 41.13], [5.72, 3.3, 40.38], [6.66, 4.61, 40.35], [0.88, 2.39, 39.72], [5.92, 0.61, 39.28], [3.12, 2.59, 39.28], [5.36, 2.8, 38.85], [7.99, 0.57, 38.22], [0.52, 1.89, 38.18], [1.96, 1.65, 37.44], [8.21, 3.16, 37.43], [5.96, 3.64, 36.8], [7.38, 11.55, 36.09], [4.01, 3.12, 35.51], [6.2, 1.65, 35.5], [4.77, 1.87, 34.76], [6.49, 4.57, 34.67], [1.34, 2.98, 34.0], [7.41, 2.63, 33.71], [4.41, 4.49, 33.73], [5.13, 2.42, 33.23], [8.08, 0.7, 32.91], [1.53, 3.29, 32.38], [2.34, 2.03, 31.79], [0.05, 3.7, 31.88], [7.15, 5.31, 31.22], [2.97, 5.36, 52.71], [7.04, 7.58, 52.37], [0.9, 5.97, 52.37], [0.09, 7.23, 51.7], [1.01, 8.53, 51.52], [3.7, 6.4, 50.99], [0.24, 4.58, 50.56], [5.95, 6.48, 50.56], [8.13, 6.71, 50.15], [2.39, 4.53, 49.59], [3.32, 5.85, 49.46], [4.74, 5.59, 48.72], [2.6, 7.11, 48.72], [0.35, 7.59, 48.14], [1.76, 3.64, 47.43], [6.81, 7.12, 46.8], [0.56, 5.61, 46.79], [7.52, 5.85, 46.05], [0.98, 8.5, 46.01], [3.96, 6.77, 45.39], [1.72, 6.56, 44.95], [7.32, 8.54, 44.95], [7.88, 6.35, 44.51], [2.45, 4.62, 43.89], [4.32, 7.27, 43.85], [5.03, 5.99, 43.1], [2.88, 7.5, 43.1], [1.68, 9.47, 42.47], [3.08, 5.51, 41.77], [7.08, 7.5, 41.13], [0.83, 5.99, 41.13], [0.12, 7.26, 40.38], [1.05, 8.58, 40.35], [3.68, 6.35, 39.72], [0.32, 4.58, 39.28], [5.92, 6.56, 39.28], [8.16, 6.77, 38.85], [2.38, 4.54, 38.22], [3.32, 5.85, 38.18], [4.76, 5.61, 37.44], [2.61, 7.12, 37.43], [0.36, 7.6, 36.8], [1.76, 3.63, 36.14], [6.78, 7.17, 35.44], [0.46, 5.58, 35.45], [7.43, 5.87, 34.71], [1.03, 8.47, 34.62], [3.87, 6.65, 34.1], [1.62, 6.47, 33.7], [7.32, 8.57, 33.58], [7.78, 6.33, 33.14], [2.49, 4.68, 32.27], [4.26, 7.27, 32.63], [4.84, 5.97, 31.72], [2.78, 7.45, 31.86], [1.64, 9.47, 31.28], [5.77, 9.32, 52.71], [1.43, 11.54, 52.37], [3.71, 9.93, 52.37], [2.89, 11.19, 51.7], [3.81, 0.6, 51.52], [6.5, 10.36, 50.99], [3.04, 8.54, 50.56], [0.34, 10.44, 50.56], [2.52, 10.67, 50.15], [5.19, 8.5, 49.59], [6.12, 9.81, 49.46], [7.55, 9.55, 48.72], [5.4, 11.07, 48.72], [3.15, 11.55, 48.14], [4.56, 7.6, 47.43], [1.21, 11.08, 46.8], [3.36, 9.57, 46.79], [1.92, 9.81, 46.05], [3.78, 0.58, 46.01], [6.76, 10.73, 45.39], [4.52, 10.52, 44.95], [1.72, 0.61, 44.95], [2.28, 10.32, 44.51], [5.26, 8.58, 43.89], [7.12, 11.23, 43.85], [7.84, 9.96, 43.1], [5.68, 11.47, 43.1], [4.48, 1.55, 42.47], [5.88, 9.48, 41.77], [1.48, 11.47, 41.13], [3.63, 9.96, 41.13], [2.92, 11.23, 40.38], [3.86, 0.65, 40.35], [6.48, 10.32, 39.72], [3.12, 8.54, 39.28], [0.32, 10.52, 39.28], [2.56, 10.73, 38.85], [5.18, 8.5, 38.22], [6.12, 9.81, 38.18], [7.57, 9.57, 37.44], [5.41, 11.08, 37.43], [3.16, 11.56, 36.8], [4.56, 7.63, 36.11], [1.23, 11.06, 35.45], [3.38, 9.54, 35.46], [1.95, 9.8, 34.71], [3.84, 0.56, 34.69], [6.75, 10.66, 34.13], [4.59, 10.51, 33.64], [1.75, 0.67, 33.65], [2.35, 10.33, 33.18], [5.2, 8.51, 32.73], [7.19, 11.28, 32.63], [8.05, 10.06, 31.96], [5.75, 11.61, 31.92], [4.48, 1.41, 31.34]], "relaxed_positions_A": [[0.0, 0.17, 8.07], [0.0, 2.89, 7.77], [2.11, 3.04, 9.66], [2.1, 11.82, 9.9], [0.0, 0.19, 12.19], [8.41, 2.92, 12.1], [2.1, 2.97, 14.14], [2.1, 0.0, 14.14], [0.0, 0.0, 16.24], [0.0, 2.97, 16.24], [2.1, 2.97, 18.34], [2.1, 0.0, 18.34], [0.0, 0.0, 20.45], [0.0, 2.97, 20.45], [2.1, 2.97, 22.55], [2.1, 0.0, 22.55], [0.0, 0.15, 24.47], [0.04, 2.92, 24.59], [2.31, 3.13, 27.08], [2.14, 11.85, 26.83], [8.46, 0.22, 28.71], [8.48, 2.88, 28.79], [0.0, 6.12, 8.07], [0.0, 8.83, 7.77], [2.11, 8.98, 9.66], [2.1, 5.88, 9.9], [0.0, 6.14, 12.19], [8.41, 8.86, 12.1], [2.1, 8.92, 14.14], [2.1, 5.94, 14.14], [0.0, 5.94, 16.24], [0.0, 8.92, 16.24], [2.1, 8.92, 18.34], [2.1, 5.94, 18.34], [0.0, 5.94, 20.45], [0.0, 8.92, 20.45], [2.1, 8.92, 22.55], [2.1, 5.94, 22.55], [8.39, 6.05, 24.74], [8.36, 8.89, 24.66], [2.13, 8.94, 26.93], [2.1, 5.93, 26.77], [0.03, 6.15, 28.49], [8.32, 8.79, 28.74], [4.21, 0.17, 8.07], [4.21, 2.89, 7.77], [6.31, 3.04, 9.66], [6.31, 11.82, 9.9], [4.21, 0.19, 12.19], [4.2, 2.92, 12.1], [6.31, 2.97, 14.14], [6.31, 0.0, 14.14], [4.2, 0.0, 16.24], [4.2, 2.97, 16.24], [6.31, 2.97, 18.34], [6.31, 0.0, 18.34], [4.2, 0.0, 20.45], [4.2, 2.97, 20.45], [6.31, 2.97, 22.55], [6.31, 0.0, 22.55], [4.21, 0.23, 24.53], [4.23, 2.95, 24.62], [6.39, 3.12, 26.92], [6.31, 11.84, 26.87], [4.2, 11.58, 28.68], [4.47, 3.42, 28.98], [4.21, 6.12, 8.07], [4.21, 8.83, 7.77], [6.31, 8.98, 9.66], [6.31, 5.88, 9.9], [4.21, 6.14, 12.19], [4.2, 8.86, 12.1], [6.31, 8.92, 14.14], [6.31, 5.94, 14.14], [4.2, 5.94, 16.24], [4.2, 8.92, 16.24], [6.31, 8.92, 18.34], [6.31, 5.94, 18.34], [4.2, 5.94, 20.45], [4.2, 8.92, 20.45], [6.31, 8.92, 22.55], [6.31, 5.94, 22.55], [4.2, 6.13, 24.47], [4.17, 8.88, 24.63], [6.29, 8.97, 26.74], [6.35, 5.94, 26.73], [3.06, 5.66, 30.68], [4.13, 8.92, 28.9], [0.12, 1.39, 52.68], [4.19, 3.61, 52.35], [6.46, 2.0, 52.35], [5.65, 3.26, 51.68], [6.57, 4.56, 51.5], [0.85, 2.43, 50.97], [5.8, 0.61, 50.54], [3.1, 2.51, 50.54], [5.28, 2.74, 50.13], [7.95, 0.56, 49.57], [0.47, 1.88, 49.44], [1.9, 1.62, 48.7], [8.16, 3.14, 48.7], [5.9, 3.62, 48.12], [7.32, 11.56, 47.41], [3.96, 3.15, 46.78], [6.12, 1.64, 46.77], [4.67, 1.88, 46.03], [6.54, 4.53, 45.99], [1.11, 2.8, 45.36], [7.28, 2.59, 44.93], [4.47, 4.57, 44.93], [5.03, 2.38, 44.49], [8.01, 0.65, 43.86], [1.47, 3.29, 43.83], [2.19, 2.02, 43.08], [0.03, 3.53, 43.08], [7.24, 5.5, 42.45], [0.23, 1.54, 41.74], [4.23, 3.53, 41.11], [6.39, 2.02, 41.11], [5.67, 3.29, 40.36], [6.61, 4.61, 40.33], [0.83, 2.38, 39.7], [5.88, 0.61, 39.26], [3.07, 2.59, 39.26], [5.32, 2.8, 38.83], [7.94, 0.57, 38.2], [0.47, 1.88, 38.16], [1.91, 1.64, 37.42], [8.17, 3.15, 37.41], [5.92, 3.63, 36.78], [7.34, 11.54, 36.06], [3.97, 3.12, 35.49], [6.15, 1.65, 35.5], [4.72, 1.86, 34.74], [6.43, 4.56, 34.66], [1.29, 2.96, 33.98], [7.36, 2.64, 33.69], [4.36, 4.48, 33.69], [5.08, 2.41, 33.22], [8.02, 0.69, 32.94], [1.48, 3.28, 32.36], [2.28, 2.01, 31.78], [-0.02, 3.69, 31.87], [7.07, 5.29, 31.19], [2.92, 5.35, 52.68], [6.99, 7.57, 52.35], [0.86, 5.96, 52.35], [0.04, 7.22, 51.68], [0.96, 8.52, 51.5], [3.66, 6.39, 50.97], [0.19, 4.57, 50.54], [5.9, 6.47, 50.54], [8.08, 6.7, 50.13], [2.34, 4.53, 49.57], [3.27, 5.84, 49.44], [4.7, 5.58, 48.7], [2.55, 7.1, 48.7], [0.3, 7.58, 48.12], [1.72, 3.63, 47.41], [6.76, 7.11, 46.78], [0.51, 5.6, 46.77], [7.48, 5.84, 46.03], [0.93, 8.49, 45.99], [3.92, 6.76, 45.36], [1.67, 6.55, 44.93], [7.28, 8.53, 44.93], [7.83, 6.34, 44.49], [2.41, 4.61, 43.86], [4.27, 7.26, 43.83], [4.99, 5.99, 43.08], [2.83, 7.5, 43.08], [1.63, 9.47, 42.45], [3.03, 5.5, 41.74], [7.03, 7.5, 41.11], [0.78, 5.99, 41.11], [0.07, 7.26, 40.36], [1.01, 8.57, 40.33], [3.63, 6.34, 39.7], [0.27, 4.57, 39.26], [5.88, 6.55, 39.26], [8.12, 6.76, 38.83], [2.34, 4.53, 38.2], [3.27, 5.84, 38.16], [4.72, 5.6, 37.42], [2.56, 7.11, 37.41], [0.31, 7.59, 36.78], [1.72, 3.63, 36.11], [6.74, 7.17, 35.43], [0.41, 5.58, 35.43], [7.38, 5.87, 34.69], [0.98, 8.46, 34.6], [3.8, 6.61, 34.09], [1.56, 6.45, 33.65], [7.28, 8.56, 33.54], [7.72, 6.32, 33.12], [2.44, 4.66, 32.25], [4.18, 7.25, 32.63], [4.77, 5.96, 31.71], [2.72, 7.47, 31.87], [1.62, 9.48, 31.26], [5.73, 9.31, 52.68], [1.38, 11.53, 52.35], [3.66, 9.92, 52.35], [2.85, 11.19, 51.68], [3.77, 0.6, 51.5], [6.46, 10.35, 50.97], [2.99, 8.53, 50.54], [0.3, 10.44, 50.54], [2.48, 10.66, 50.13], [5.14, 8.49, 49.57], [6.07, 9.8, 49.44], [7.5, 9.54, 48.7], [5.35, 11.06, 48.7], [3.1, 11.55, 48.12], [4.52, 7.59, 47.41], [1.16, 11.08, 46.78], [3.32, 9.57, 46.77], [1.87, 9.81, 46.03], [3.74, 0.57, 45.99], [6.72, 10.72, 45.36], [4.47, 10.52, 44.93], [1.67, 0.61, 44.93], [2.23, 10.31, 44.49], [5.21, 8.57, 43.86], [7.08, 11.22, 43.83], [7.79, 9.95, 43.08], [5.63, 11.46, 43.08], [4.43, 1.54, 42.45], [5.83, 9.47, 41.74], [1.43, 11.46, 41.11], [3.59, 9.95, 41.11], [2.87, 11.22, 40.36], [3.81, 0.64, 40.33], [6.44, 10.31, 39.7], [3.07, 8.53, 39.26], [0.27, 10.51, 39.26], [2.51, 10.72, 38.83], [5.14, 8.49, 38.2], [6.08, 9.81, 38.16], [7.52, 9.57, 37.42], [5.36, 11.08, 37.41], [3.12, 11.56, 36.78], [4.51, 7.62, 36.08], [1.19, 11.06, 35.44], [3.33, 9.53, 35.45], [1.9, 9.79, 34.69], [3.79, 0.55, 34.68], [6.7, 10.63, 34.12], [4.54, 10.5, 33.62], [1.71, 0.66, 33.63], [2.31, 10.34, 33.17], [5.15, 8.48, 32.76], [7.14, 11.27, 32.63], [8.02, 10.07, 31.95], [5.71, 11.6, 31.91], [4.42, 1.41, 31.32]], "largest_force_eV_per_A": 0.063}, "notes_on_the_results": {"warnings": ["The joined cell has rearranged, moving an atom of Ge in GeTe by 2.2 Å, and another search could end elsewhere.", "The crystals have begun to react or mix, and the values include that. These atoms have lost at least half of their shortest bonds to their own crystal, and are bonded to the other: 1 Ge of GeTe (from Te to O)."]}, "run_times": ["structure search with the learned potential PET-MAD and D3 (256 atoms): 759 s on 16 vCPUs (AMD EPYC).", "r²SCAN+rVV10 potentials and edges of a bulk crystal in our DFT code, 2 runs (2 to 28 atoms): 3 to 15 s each on 16 vCPUs (AMD EPYC).", "HSE06 band edges of a bulk crystal in our DFT code (2 atoms): 5 s on 16 vCPUs (AMD EPYC).", "HSE06 band edges of a bulk crystal in our DFT code (28 atoms): 21 s on 60 vCPUs (AMD EPYC).", "r²SCAN+rVV10 relaxation of a slab in our DFT code, 3 runs (88 to 256 atoms): 90 to 3,345 s each on 16 vCPUs (AMD EPYC, Intel Xeon).", "r²SCAN+rVV10 single point of a slab in our DFT code (256 atoms): 598 s on 60 vCPUs (Intel Xeon).", "r²SCAN+rVV10 single point of a slab in our DFT code, 2 runs (88 to 168 atoms): 99 to 235 s each on 16 vCPUs (AMD EPYC, Intel Xeon)."]}